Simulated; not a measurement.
{"formula": "La5Ir3In2", "space_group": "I2_13", "property": "orbital make-up of the electronic states", "method": {"name": "r²SCAN, with Löwdin's projections of the states", "program": "our DFT code", "known_error": "In our tests on 61 crystals, our DFT code and VASP agreed within 0.05 eV on a centre and 1 point on a share nine times in ten, but another choice of orbitals often changes a share by 10 to 60% of itself, and typically moves a centre by 0.1 eV, or by 0.3 for an early metal's d and 0.7 for a metal's p."}, "notes": ["Our DFT code projects the states on free atoms' orbitals, made orthogonal by Löwdin's method, and our own script averages over energy, so counts and shares are approximate.", "A shell's centre is the mean energy of the middle 80% of its filled states, over all its element's atoms, and its marks are the means around their 10% and 90% points. Its count includes its share of the bonds, so a formally empty shell has one too.", "Energies are from the Fermi level, and states are counted down to −12 eV, or −17 for La 5d, In 5s and In 5p. A shell may have gaps between its marks, so its centre is a mean and needn't be a level. Weight in a distant band can pull a mark far out, and the centre too.", "Densities of states are of both spins, and are converged to about 5%, except beside narrow peaks and in dips. Those at the Fermi level are averaged over about 0.1 eV, so beside a steep edge they take in its tail.", "The rest of the states lies in shells that aren't named, such as most elements' outer s, or in no orbital, as between the atoms. Most metals' empty p shells aren't projected on, so their neighbours' counts and shares take in part of that weight.", "The d shell of La is wide enough to take in part of the neighbours' states, so its weight in the filled states and at the Fermi level can be too high.", "The f shell of La is empty in the free atom, so its count is mixed in from other states, and its weight in the filled states and at the Fermi level depends much on the projection.", "These states are calculated without spin–orbit coupling, which would split In 5p and Ir 5d."], "values": {"filled_shells": {"La 5d": {"electrons_per_atom": 2.1, "centre_eV": -2.26, "lower_mark_eV": -4.5, "upper_mark_eV": -0.3}, "La 4f": {"electrons_per_atom": 0.2, "centre_eV": -1.89, "lower_mark_eV": -3.3, "upper_mark_eV": -0.2}, "Ir 5d": {"electrons_per_atom": 8.0, "centre_eV": -2.64, "lower_mark_eV": -3.4, "upper_mark_eV": -1.8}, "In 5s": {"electrons_per_atom": 1.2, "centre_eV": -5.87, "lower_mark_eV": -6.9, "upper_mark_eV": -2.0}, "In 5p": {"electrons_per_atom": 2.0, "centre_eV": -2.28, "lower_mark_eV": -4.2, "upper_mark_eV": -0.3}}, "states_at_the_fermi_level_per_eV_per_atom": 1.11, "mean_states_per_eV_per_atom_in_ranges_from_the_fermi_level": {"−1.5 to 0 eV": 0.53, "−0.3 to 0 eV": 0.66, "0 to 0.3 eV": 0.96, "0 to 1.5 eV": 0.81}, "shares_at_the_fermi_level_percent": {"La 5d": 51, "In 5p": 16, "Ir 5d": 12, "La 4f": 6, "In 5s": 1, "the rest": 14}, "states_at_the_fermi_level_per_eV_per_atom_of_its_element": {"La 5d": 1.13, "La 4f": 0.14, "Ir 5d": 0.44, "In 5s": 0.042, "In 5p": 0.89}}, "structure": {"cell": {"a": 10.209}, "sites": [["La", "8a", 0.1052, 0.1052, 0.1052], ["La", "12b", 0.4316, 0, 0.25], ["Ir", "12b", 0.8844, 0, 0.25], ["In", "8a", 0.3025, 0.3025, 0.3025]], "relaxed_in": "r²SCAN", "starting_structure": "a guess, made by putting other elements into another crystal's structure, and relaxing or resizing it with learned potentials"}, "ground_state": {"method": "r²SCAN", "program": "our DFT code", "energy_above_hull_meV_per_atom": 2, "magnetic_order": "none"}, "notes_on_the_results": {"notes": ["Within 1.5 eV of the Fermi level the density of states, per eV and atom and averaged over about 0.1 eV, is highest (1.11) at the Fermi level. It stays above half of that from −0.18 to +1.13 eV. Within 1.5 eV of the Fermi level it is lowest (0.31) at −0.25 eV."]}, "run_times": {"this_property": ["Our DFT code, r²SCAN single point with density of states (20 atoms, 5×5×5 k-mesh, 9×9×9 k-mesh for the density of states): 77 s on 16 vCPUs (AMD EPYC)."]}}